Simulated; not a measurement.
{"film": "amorphous Ga–Zn oxide (Ga:Zn = 1:2)", "defect": "an added N₂ molecule", "series": "N₂ molecules in amorphous Ga–Zn oxide (Ga:Zn = 1:2), from site to site", "method": "Plane-wave PAW DFT in our DFT code, at the one k-point (¼, ¼, ¼) and at the film's own fixed lattice. r²SCAN found the structures, with the middle of a smooth cutoff at 330 eV in the searches and then at 540 eV. HSE06, DD-PBE0 and HISS are single points at those structures, at 510 eV. DD-PBE0 has 1/ε∞ = 0.302 of exact exchange, by the film's calculated ε∞, and HISS is a double range-separated hybrid. An even number of electrons was relaxed without spin, and then tested for a lower magnetic state in r²SCAN, but not in the hybrids. \"HSE06, relaxed\" is no single point, but has each structure converged again in HSE06. At each charge DFT relaxed starting structures about the site. Where a first round of those gave a form of the wanted sort, with an even number of electrons, a learned potential proposed more. The lowest form of that sort was taken, which needn't be the lowest in the cell. Where hops were searched, it then settled, step by step, into any lower minimum that it reaches with its charge kept, either over less than 0.2 eV or, if that minimum is no hop away, by a way no higher than its lowest hop. The film wasn't annealed about it. Only whole, neutral N₂ was searched. The first starts lay within about 3.5 Å of the chosen O, and were followed wherever they relaxed to. No dispersion correction was added, which would lower a molecule's energy in the film. Its turning and rattling are treated as harmonic vibrations, which is crude in a wide void. A hop moves the defect by over 1.5 Å, or changes which anions are bonded to each other. It keeps its charge all the way, and in r²SCAN has a barrier back of at least 0.15 eV. Ways on which the charge leaves for a band weren't aimed at, and don't count. A hop may only cross the void that it's in, and leaving that can take several times as much, so the lowest doesn't show how mobile it is. It starts beside its cell's widest void, so the barriers to leaving that are probably higher than those between narrower places. A hop's barrier is r²SCAN's highest saddle over the start, with no zero-point energy or correction for images. Where it has several, those within 0.1 eV of that one were tested too, and some lower ones, as where its prefactor is large. Its rate adds the waiting time over any of them that lengthens the wait by a quarter or more in some method. An untested one may still be the slowest. A rate is along that one way, and counts no time in any minimum but the start. A hop's end may fall further. A single hop may be undone, so these aren't the activation energies of diffusion. Climbing-image nudged elastic bands (NEBs) ran towards the likeliest neighbouring minima. A saddle was sought at each hump, and any that converged was relaxed down both sides, until saddles, or NEBs with no hump, joined the two ends, or a few rounds had run. The lowest hops found are given, with each sort of end in turn. Rates are from harmonic transition-state theory with quantum modes and no thermal expansion, times Skodje and Truhlar's tunnelling factor for a parabolic barrier. A prefactor is one saddle's rate divided by exp(−barrier/kT), so it includes the zero-point energy, which the barrier leaves out. Every method's rate has r²SCAN's prefactor, in which any other mode within 15 cm⁻¹ of zero counts as 15. The modes are the whole cell's, at the lower cutoff. Structures and charges are r²SCAN's. A way that was still unjoined after a few rounds of NEBs was dropped, unless those put it under every joined hop, in which case more were run. In, Ga and Zn count as bonded to O, F or N within 2.65, 2.35 and 2.5 Å, and to Cl within 0.35 more. Two anions are bonded within 2.1 Å, or 2.3 with Cl. A metal's count of O leaves out an added O₂. Its bond to O is broken or made if it passes that length by 0.15 Å on both sides.", "film's_making": "The film is modelled by 7 cubic, periodic and stoichiometric cells of 156 atoms, with no surface and no hydrogen of their own. A learned potential cooled each from a melt, at 30 K/ps from 1,900 to 700 K, at no pressure. Most compositions were cooled more slowly, but those like this one then tend to crystallise. 1 more of this film's cells was dropped for beginning to crystallise. r²SCAN relaxed the cells to zero pressure, though a cube keeps a shear stress of about 1 GPa, and aged them: it put a vacancy (neutral, and +2) or a proton at each O, or a hydride beside each metal atom, relaxed, undid that and relaxed again, and kept any form that was over 0.04 eV lower with no O–O or metal–metal bond. A wider search can still find lower ones. A sputtered or ALD film isn't made so, and its structure may differ.", "known_errors": "At 14 sites of seven such defects in two compositions, r²SCAN's search was repeated with about twice the starts and paths. Two, of F and Cl in an O's place, found lower starts and hadn't ended. Of the others' 14 lowest barriers, eight stayed within 0.05 eV, and six fell, by 3 to 23%, so a lower hop is often missed. Converged again in cells four times as large, in r²SCAN at the lower cutoff, 13 barriers moved by 0.06 eV (root mean square; 4% of their mean), and one of them by about 20%. Another, which moves 26 atoms, didn't converge there. At the same structures, 94 r²SCAN barriers, none of them O₂'s, differed in VASP by 0.05 eV (root mean square; 4% of their mean), and the oxide ion's by 9%. Against the RPA at the same structures, 131 barriers of F, Cl, N₂ and the oxide ion differed by 8% in r²SCAN, 4% in HSE06, 5% in DD-PBE0 and 14% in HISS (root mean squares, over their mean of 1.3 eV). These defects' prefactors weren't tested, and nor was the harmonic approximation.", "lab_check": "We know of no measured barrier or rate that is surely this defect's, so these values are unchecked.", "cell": {"atoms": "Ga24 Zn48 O84", "side_Å": 12.67, "film's_density_g/cm³": 5.14}, "site": "cell 5, site 115, an O that was chosen beside its cell's widest void", "charges": [{"charge": "0", "start": {"it_is": "an N₂ molecule", "bonds": ["N–N at 1.093 Å"], "its_anions": [{"atom": "N", "its_metals_(and_how_many_O_each_has)": "Zn at 2.33 Å (3 O)", "Bader_charge_e": -0.04}, {"atom": "N", "its_metals_(and_how_many_O_each_has)": "none", "Bader_charge_e": 0.0}]}, "search": "12 relaxations at neighbouring places, 6 NEBs and 5 saddles, some of which may be the same", "hops": [{"hop": "N₂ moves to another place", "its_move_Å": 4.22, "saddles_on_the_way": 1, "film's_change": {"furthest_move": "N by 4.47 Å", "move_over_0.5_Å": "2 N"}, "saddle": {"its_unstable_mode_moves_most": "N", "bonds": ["N–N at 1.096 Å"], "its_anions": [{"atom": "N", "its_metals_(and_how_many_O_each_has)": "none", "Bader_charge_e": -0.05}, {"atom": "N", "its_metals_(and_how_many_O_each_has)": "Zn at 2.43 Å (4 O)", "Bader_charge_e": -0.02}], "atoms_within_3.5_Å_of_the_moving_N_xyz": "N 0.00 0.00 0.00; N 0.32 0.35 0.99; Zn -2.35 0.29 0.54; O -1.72 -1.49 1.06; O 2.35 -1.09 0.60; O -1.83 2.00 -0.14; O 1.55 2.24 -0.26; Zn -0.25 2.71 -0.92; Zn 2.80 0.71 0.69; O 0.99 -2.93 -1.25", "imaginary_wavenumber_cm⁻¹": 101}, "end": {"it_is": "an N₂ molecule", "bonds": ["N–N at 1.093 Å"], "its_anions": [{"atom": "N", "its_metals_(and_how_many_O_each_has)": "Zn at 2.37 Å (4 O)", "Bader_charge_e": -0.05}, {"atom": "N", "its_metals_(and_how_many_O_each_has)": "Zn at 2.32 Å (4 O)", "Bader_charge_e": -0.06}]}, "end_over_the_start_eV": {"r²SCAN": 0.95, "HSE06": 1.05, "DD-PBE0": 1.05, "HISS": 1.06, "HSE06, relaxed": 1.05}, "barrier_eV": {"r²SCAN": 1.48, "HSE06": 1.56, "DD-PBE0": 1.54, "HISS": 1.54, "HSE06, relaxed": 1.55}, "barrier's_range_across_methods": {"eV": 0.08, "percent_of_their_mean": 5}, "zero-point_change_eV": 0.01, "rates": {"100 °C": {"prefactor_THz": 1.1, "log10_of_the_rate_per_second": {"r²SCAN": -8.0, "HSE06": -9.0, "DD-PBE0": -8.8, "HISS": -8.8, "HSE06, relaxed": -8.9}, "range_in_decades": 1.1}, "250 °C": {"prefactor_THz": 1.2, "log10_of_the_rate_per_second": {"r²SCAN": -2.2, "HSE06": -3.0, "DD-PBE0": -2.8, "HISS": -2.8, "HSE06, relaxed": -2.8}, "range_in_decades": 0.8}, "400 °C": {"prefactor_THz": 1.3, "log10_of_the_rate_per_second": {"r²SCAN": 1.0, "HSE06": 0.4, "DD-PBE0": 0.6, "HISS": 0.5, "HSE06, relaxed": 0.5}, "range_in_decades": 0.6}}}], "barriers_of_the_other_hops_that_were_found,_in_r²SCAN_at_the_lower_cutoff_eV": [2.54, 2.55]}], "note_on_the_runs": "A run of rough relaxations has up to four, with the time of all and the steps of the longest.", "run_times": ["rough r²SCAN relaxations of a search, in our DFT code, 3 runs (158 atoms): 400 to 641 s each on 4 vCPUs (AMD EPYC).", "rough r²SCAN bands, with their saddles and descents, in our DFT code, 6 runs (158 atoms): 1,273 to 4,477 s each on 4 vCPUs (AMD EPYC, Intel Xeon).", "r²SCAN saddle search and single point, in our DFT code (158 atoms): 366 s on 8 vCPUs (AMD EPYC 9755).", "single points in HSE06, DD-PBE0, HISS, with the search for lower states, in our DFT code (158 atoms): 37 s on one H100.", "HSE06 saddle search and single point, in our DFT code (158 atoms): 1,538 s on 16 vCPUs (Intel Xeon).", "r²SCAN relaxation and single point, in our DFT code (158 atoms): 299 s on 8 vCPUs (AMD EPYC 9755).", "single points in HSE06, DD-PBE0, HISS, with the search for lower states, in our DFT code (158 atoms): 705 s on 16 vCPUs (AMD EPYC).", "HSE06 relaxation and single point, in our DFT code (158 atoms): 451 s on 16 vCPUs (AMD EPYC).", "the whole cell's rough r²SCAN force constants, by finite differences, in our DFT code, 2 runs (158 atoms): 12,045 to 22,184 s each on 4 vCPUs (AMD EPYC, AMD EPYC 9755)."]}